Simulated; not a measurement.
{"series": "Local modes of Mg_Si–N_O in α-quartz SiO₂, by charge", "what_changes": "the charge", "about": "These values are gathered from the members' own records, and the series may have further members that aren't given here. A pair of members is compared in the methods that have both. The methods disagree on it if two put it in opposite orders, each by more than any stated margin, and it's otherwise too close to tell if one is within that margin. Signs are counted likewise. A percentage is null where the mean size is within the margin. Agreement between methods doesn't show that they're right.", "quantities": [{"quantity": "the harmonic wavenumber of the highest local vibrational mode of the defect's light atoms and their neighbours, in cm⁻¹", "methods_and_checks": ["Plane-wave PAW DFT in VASP, by finite displacements, in cells of 64 to 224 sites. Each method relaxes the defect itself, on one fixed lattice. A mode counts as local only outside the host's phonon bands, so a defect with none may still vibrate faster than one whose mode lies in a gap between them. Another method's value is for the mode that is highest in r²SCAN, though it may not be that method's own highest. It's r²SCAN's value times their ratio, which may be from a smaller cell or fewer k-points. A small v is a vacancy. For modes of heavier atoms, r²SCAN passed a check against 45 measured lines in semiconductors, with none in an oxide. It found no mode for one. Its harmonic values of the rest were 2.0% off on average and 9% at worst, and its changes between defects in one host were 8% off, with the right sign in 269 of the 270 that were over 3%. HSE06 was about 2% off, and PBEsol and RPBE 3 to 4% too low."], "members": [{"member": "-1", "note": "In r²SCAN no such mode was found."}, {"member": "+1", "note": "In r²SCAN it lies 18% above the host's phonon bands. The light atom with the largest share is N (55%), which is nearest to O at 1.26 Å and Si at 1.91 Å.", "r²SCAN": 1448.0, "HSE06": 1569.0, "PBEsol": 1374.0, "RPBE": 1333.0}, {"member": "+2", "note": "In r²SCAN it lies 4% above the host's phonon bands, but so near them that the longest longitudinal optical waves, which the cell lacks, may reach it. The light atom with the largest share is N (45%), which is nearest to O at 1.28 Å and O at 1.60 Å.", "r²SCAN": 1270.0, "HSE06": 1263.0, "PBEsol": 1257.0, "RPBE": 1288.0}], "agreement": {"margin": 10.0, "all methods": {"on_each_member's_sign": {"agree": 2, "disagree": 0}, "on_each_pair's_order": {"agree": 1, "disagree": 0}}, "HSE06 against r²SCAN": {"on_each_member's_sign": {"agree": 2, "disagree": 0}, "on_each_pair's_order": {"agree": 1, "disagree": 0}, "mean_difference": 57.0, "mean_absolute_difference_as_percent_of_the_mean_size": 4.7, "mean_absolute_difference_in_changes_between_members_as_percent_of_their_mean_size": 71.9}, "PBEsol against r²SCAN": {"on_each_member's_sign": {"agree": 2, "disagree": 0}, "on_each_pair's_order": {"agree": 1, "disagree": 0}, "mean_difference": -43.5, "mean_absolute_difference_as_percent_of_the_mean_size": 3.2, "mean_absolute_difference_in_changes_between_members_as_percent_of_their_mean_size": 34.3}, "RPBE against r²SCAN": {"on_each_member's_sign": {"agree": 2, "disagree": 0}, "on_each_pair's_order": {"agree": 1, "disagree": 0}, "mean_difference": -48.5, "mean_absolute_difference_as_percent_of_the_mean_size": 4.9, "mean_absolute_difference_in_changes_between_members_as_percent_of_their_mean_size": 74.7}}}]}